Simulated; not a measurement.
{"material": "P-4m2 AlInP₂(100) [zincblende (110)] on F-43m BN(110)", "family": "junctions of semiconductors and insulators", "design": {"substrate": "BN F-43m", "film": "AlInP2", "fit": 1}, "method": "One abrupt interface between two stoichiometric slabs in vacuum, at 0 K, with the film strained to the substrate. Indices are on the axes of each space group's standard setting. Each crystal was relaxed beforehand in r²SCAN+rVV10 in VASP. The learned potential PET-MAD ranked its faces and endings, and with D3 chose the arrangement, and but for magnetic metals and some other magnets set the film's thinning and inner displacements and each slab's far face, which DFT holds as they are. r²SCAN+rVV10 in our DFT code (PAW, 480 eV, dipole correction) relaxed up to 6 Å on each side of the interface, and the same atoms of each slab alone, for up to three pairs of endings. The values are those of the pair with the highest work of separation less the cost of its two cuts, which is the potential's less what the bare slabs gain in DFT. Band edges are those of the unstrained bulk crystals in HSE06, plus any spin–orbit shift from r²SCAN in VASP, lined up by the atoms' potentials in each slab's middle, and followed to the interface along any field there.", "check_against_measurements": {"summary": "The valence offsets were compared with published measurements on 103 pairs, whatever face was measured, and the conduction offsets on 40, many of them derived from measured gaps. They were 0.91 and 0.93 eV off (root mean square). Half of the valence offsets were within 0.38 eV, but 19 missed by over 1 eV, and the worst by 3.9 eV. Sorted afterwards, those with a face that is said to be made neutral by a partly filled plane, or with a warning of a field, did no better than predicting no change, and those with a gap of over 6 eV were about 1.2 eV off. The work and the dipole are unchecked. About a fifth of the library was added after this comparison: most of its magnets, ordered alloys and semimetals, every crystal of over 24 atoms, and those with Pr, Nd or a noble gas.", "properties": {"valence offset": {"bar": "missed, with a mean error in a change of 0.92 eV, against a bar of 0.35 and 1.76 for predicting no change", "least_change_taken_as_resolved": "0.95 eV"}, "conduction offset": {"bar": "missed, with a mean error in a change of 0.70 eV, against a bar of 0.35 and 1.42 for predicting no change", "least_change_taken_as_resolved": "0.95 eV"}}}, "known_limit": "Our DFT code often warns that a k-mesh, which is shifted off Γ, lacks the crystal's symmetry. For 107 bulk crystals with that warning, the HSE06 gaps were within 0.1 eV of VASP's. Its effect on the slabs is untested.", "warnings": ["Under this face, AlInP₂'s ordered cell has planes with unlike shares of In and Al, where a random alloy's are alike. So its bare levels and the values belong to this ordering and ending, and needn't be the alloy's.", "AlInP₂ is a small ordered cell, which stands for a crystal whose mixed atoms are usually disordered. Its gap and band edges may differ from a random one's by a few tenths of an eV.", "Nothing tests how far the two crystals would react in time, or whether this interface could be grown. Other faces, endings or oxygen contents can give very different values."], "substrate": {"formula": "BN", "space_group": "F-43m", "lattice_lengths_A": [3.611, 3.611, 3.611], "face": "(110)", "cells_in_the_ending": 1, "outer_planes_before_relaxing": "BN, BN at 1.3 Å, BN at 2.6 Å", "on_the_relaxed_bare_face": "each element's outermost atom lies at a depth of 0.0 Å for N and 0.2 Å for B", "hse06_gap_eV": 5.79, "r2scan_rvv10_gap_without_spin_orbit_coupling_eV": 4.96, "spin_orbit_coupling_included": false, "bare_ionisation_energy_eV": 7.94, "bare_electron_affinity_eV": 2.15}, "film": {"formula": "AlInP2", "space_group": "P-4m2", "lattice_lengths_A": [4.0, 4.0, 5.688], "face": "(100)", "cells_in_the_ending": 1, "outer_planes_before_relaxing": "AlP, InP at 2.0 Å", "on_the_relaxed_bare_face": "each element's outermost atom lies at a depth of 0.0 Å for P, 0.6 Å for Al and 2.0 Å for In", "note": "The lattice lengths are the unstrained crystal's, and the bare levels the strained film's.", "hse06_gap_eV": 2.19, "r2scan_rvv10_gap_without_spin_orbit_coupling_eV": 1.84, "spin_orbit_coupling_included": true, "bare_ionisation_energy_eV": 6.08, "bare_electron_affinity_eV": 3.89}, "fit": "3 cells of AlInP₂(100) on 8 of BN(110), with [011] along [001], in 73.7 Å² and 236 atoms; the film is strained by +4.2% and +3.7% in the plane and −2.1% along its normal", "values": {"valence_offset_eV": 1.76, "conduction_offset_eV": -1.84, "work_of_separation_J_per_m2": 0.59, "shortest_distance_across_A": 1.87, "interface_dipole_eV": -0.1, "alignment": "straddling (type I), with the lower conduction edge in AlInP₂ and the higher valence edge in AlInP₂"}, "standard_errors": {}, "definitions": {"valence_offset_eV": "The film's valence edge less the substrate's.", "conduction_offset_eV": "The film's conduction edge less the substrate's.", "work_of_separation_J_per_m2": "The energy to part the interface into two relaxed slabs, with the film still strained.", "shortest_distance_across_A": "The shortest distance between an atom of the substrate and one of the film.", "interface_dipole_eV": "How far joining raises the film's levels against the substrate's, from where a common vacuum level puts them."}, "search": ["the learned potential PET-MAD, with D3's dispersion, relaxed 32 placings of 2 pairs of endings, and has a work of separation of 0.58 J/m² for this one", "BN ends, before relaxing and in one cell of its face, in BN, BN at 1.3 Å, BN at 2.6 Å", "AlInP₂ ends, before relaxing and in one cell of its face, in AlP, InP at 2.0 Å", "AlInP₂'s indices are on its ordered cell's axes, and its (100) is the (110) face of its parent zincblende"], "other_endings": ["in the same DFT with AlInP₂ ending in InP, AlP at 2.0 Å, which ranks 0.33 J/m² behind: valence offset +2.16 eV, conduction offset −1.45 eV, dipole +0.15 eV and work of separation 0.25 J/m², with a bare ionisation energy of 5.94 eV for AlInP₂ and P–N nearest across (its joined cell's furthest atom, of In, moved 0.55 Å)"], "bonding": "shortest distance across 1.87 Å (P–N, the film's atom first); contacts within 1.17 times their covalent radii and 0.7 Å of both atoms' shortest: P–N 1.4 per nm² at 1.87 Å, Al–N 2.7 per nm² at 1.97–2.02 Å, P–B 2.7 per nm² at 2.03–2.04 Å, Al–B 1.4 per nm² at 2.12 Å", "structure": {"cell_A": [[0.0, 7.221, 0.0], [-10.212, 0.0, 0.0], [0.0, 0.0, 46.08]], "symbols": "B N B N B N B N B N B N B N B N B N B N B N B N B N B N B N B N B N B N B N B N B N B N B N B N B N B N B N B N B N B N B N B N B N B N B N B N B N B N B N B N B N B N B N B N B N B N B N B N B N B N B N B N B N B N B N B N B N B N B N B N B N B N B N B N B N B N B N B N B N B N B N B N B N B N B N B N B N B N B N B N B N B N B N B N B N B N B N B N In P Al P In P Al P In P Al P In P Al P In P Al P In P Al P In P Al P In P Al P In P Al P In P Al P In P Al P In P Al P In P Al P In P Al P In P Al P", "substrate_atoms": 176, "positions_from_the_learned_potential_A": [[-7.66, 3.42, 7.2], [-6.38, 2.76, 6.98], [-6.38, 1.8, 8.2], [-7.66, 0.92, 8.22], [-7.66, 7.22, 9.54], [-6.38, 2.71, 9.53], [-6.38, 1.81, 10.8], [-7.66, 0.9, 10.8], [-7.66, 3.61, 12.07], [-6.38, 2.71, 12.07], [-6.38, 1.81, 13.35], [-7.66, 0.9, 13.35], [-7.66, 0.0, 14.63], [-6.38, 2.71, 14.63], [-6.38, 1.81, 15.9], [-7.66, 0.9, 15.9], [-7.67, 7.21, 17.14], [-6.38, 2.71, 17.18], [-6.4, 1.79, 18.43], [-7.67, 0.93, 18.45], [-7.7, 7.1, 19.55], [-6.44, 2.72, 19.79], [-7.66, 7.03, 7.2], [-6.38, 6.38, 6.98], [-6.38, 5.41, 8.2], [-7.66, 4.53, 8.22], [-7.66, 3.61, 9.54], [-6.38, 6.32, 9.53], [-6.38, 5.42, 10.8], [-7.66, 4.51, 10.8], [-7.66, 7.22, 12.07], [-6.38, 6.32, 12.07], [-6.38, 5.42, 13.35], [-7.66, 4.51, 13.35], [-7.66, 3.61, 14.63], [-6.38, 6.32, 14.63], [-6.38, 5.42, 15.9], [-7.66, 4.51, 15.9], [-7.66, 3.61, 17.13], [-6.38, 6.31, 17.19], [-6.37, 5.38, 18.45], [-7.64, 4.55, 18.46], [-7.68, 3.47, 19.46], [-6.35, 6.38, 19.71], [-5.11, 3.42, 7.2], [-3.83, 2.76, 6.98], [-3.83, 1.8, 8.2], [-5.11, 0.92, 8.22], [-5.11, 7.22, 9.54], [-3.83, 2.71, 9.53], [-3.83, 1.81, 10.8], [-5.11, 0.9, 10.8], [-5.11, 3.61, 12.07], [-3.83, 2.71, 12.07], [-3.83, 1.81, 13.35], [-5.11, 0.9, 13.35], [-5.11, 0.0, 14.63], [-3.83, 2.71, 14.63], [-3.83, 1.81, 15.9], [-5.11, 0.9, 15.9], [-5.11, 7.2, 17.13], [-3.83, 2.71, 17.16], [-3.82, 1.82, 18.44], [-5.12, 0.93, 18.44], [-5.07, 7.12, 19.45], [-3.88, 2.66, 19.67], [-5.11, 7.03, 7.2], [-3.83, 6.38, 6.98], [-3.83, 5.41, 8.2], [-5.11, 4.53, 8.22], [-5.11, 3.61, 9.54], [-3.83, 6.32, 9.53], [-3.83, 5.42, 10.8], [-5.11, 4.51, 10.8], [-5.11, 7.22, 12.07], [-3.83, 6.32, 12.07], [-3.83, 5.42, 13.35], [-5.11, 4.51, 13.35], [-5.11, 3.61, 14.63], [-3.83, 6.32, 14.63], [-3.83, 5.42, 15.9], [-5.11, 4.51, 15.9], [-5.1, 3.6, 17.14], [-3.83, 6.31, 17.2], [-3.82, 5.37, 18.46], [-5.11, 4.51, 18.51], [-5.11, 3.36, 19.52], [-3.81, 6.46, 19.79], [-2.55, 3.42, 7.2], [-1.28, 2.76, 6.98], [-1.28, 1.8, 8.2], [-2.55, 0.92, 8.22], [-2.55, 7.22, 9.54], [-1.28, 2.71, 9.53], [-1.28, 1.81, 10.8], [-2.55, 0.9, 10.8], [-2.55, 3.61, 12.07], [-1.28, 2.71, 12.07], [-1.28, 1.81, 13.35], [-2.55, 0.9, 13.35], [-2.55, 0.0, 14.63], [-1.28, 2.71, 14.63], [-1.28, 1.81, 15.9], [-2.55, 0.9, 15.9], [-2.53, 7.22, 17.15], [-1.27, 2.72, 17.18], [-1.24, 1.81, 18.48], [-2.54, 0.95, 18.47], [-2.49, 7.09, 19.49], [-1.24, 2.8, 19.74], [-2.55, 7.03, 7.2], [-1.28, 6.38, 6.98], [-1.28, 5.41, 8.2], [-2.55, 4.53, 8.22], [-2.55, 3.61, 9.54], [-1.28, 6.32, 9.53], [-1.28, 5.42, 10.8], [-2.55, 4.51, 10.8], [-2.55, 7.22, 12.07], [-1.28, 6.32, 12.07], [-1.28, 5.42, 13.35], [-2.55, 4.51, 13.35], [-2.55, 3.61, 14.63], [-1.28, 6.32, 14.63], [-1.28, 5.42, 15.9], [-2.55, 4.51, 15.9], [-2.55, 3.62, 17.19], [-1.28, 6.32, 17.18], [-1.29, 5.45, 18.51], [-2.57, 4.53, 18.53], [-2.63, 3.52, 19.8], [-1.27, 6.39, 19.75], [-0.0, 3.42, 7.2], [-8.94, 2.76, 6.98], [-8.94, 1.8, 8.2], [-0.0, 0.92, 8.22], [-10.21, 7.22, 9.54], [-8.94, 2.71, 9.53], [-8.94, 1.81, 10.8], [-10.21, 0.9, 10.8], [0.0, 3.61, 12.07], [-8.94, 2.71, 12.07], [-8.94, 1.81, 13.35], [-10.21, 0.9, 13.35], [-10.21, 0.0, 14.63], [-8.94, 2.71, 14.63], [-8.94, 1.81, 15.9], [0.0, 0.9, 15.9], [-10.21, 0.01, 17.18], [-8.94, 2.72, 17.16], [-8.95, 1.81, 18.44], [-10.19, 0.93, 18.48], [-10.16, 7.17, 19.8], [-8.93, 2.84, 19.69], [-0.0, 7.03, 7.2], [-8.94, 6.38, 6.98], [-8.94, 5.41, 8.2], [-0.0, 4.53, 8.22], [-10.21, 3.61, 9.54], [-8.94, 6.32, 9.53], [-8.94, 5.42, 10.8], [-10.21, 4.51, 10.8], [0.0, 7.22, 12.07], [-8.94, 6.32, 12.07], [-8.94, 5.42, 13.35], [-10.21, 4.51, 13.35], [-10.21, 3.61, 14.63], [-8.94, 6.32, 14.63], [-8.94, 5.42, 15.9], [0.0, 4.51, 15.9], [-0.01, 3.62, 17.13], [-8.93, 6.32, 17.17], [-8.93, 5.44, 18.47], [-10.21, 4.58, 18.45], [-10.2, 3.5, 19.43], [-8.9, 6.32, 19.68], [-4.18, 1.96, 38.55], [-3.22, 6.93, 39.1], [-3.94, 5.9, 37.09], [-2.99, 3.64, 37.08], [-3.94, 2.29, 35.06], [-3.14, 7.03, 35.09], [-3.93, 5.92, 33.13], [-2.98, 3.65, 33.13], [-3.94, 2.31, 31.17], [-3.13, 7.06, 31.17], [-3.93, 5.92, 29.21], [-2.98, 3.65, 29.21], [-3.94, 2.31, 27.26], [-3.13, 7.06, 27.26], [-3.93, 5.95, 25.31], [-2.97, 3.7, 25.33], [-3.95, 2.45, 23.3], [-3.09, 0.03, 23.45], [-3.89, 6.0, 21.68], [-2.76, 4.05, 21.73], [-7.58, 4.37, 38.55], [-6.62, 2.11, 39.1], [-7.34, 1.08, 37.09], [-6.39, 6.04, 37.08], [-7.34, 4.7, 35.06], [-6.55, 2.22, 35.09], [-7.33, 1.11, 33.13], [-6.38, 6.06, 33.13], [-7.34, 4.72, 31.17], [-6.53, 2.25, 31.17], [-7.33, 1.11, 29.21], [-6.38, 6.06, 29.21], [-7.34, 4.72, 27.26], [-6.53, 2.25, 27.26], [-7.37, 1.11, 25.32], [-6.38, 6.1, 25.25], [-7.41, 4.71, 23.38], [-6.51, 2.34, 23.41], [-7.37, 1.39, 21.47], [-6.29, 6.26, 21.56], [-0.78, 6.77, 38.55], [-10.03, 4.52, 39.1], [-0.54, 3.49, 37.09], [-9.79, 1.23, 37.08], [-0.53, 7.11, 35.06], [-9.95, 4.62, 35.09], [-0.52, 3.51, 33.13], [-9.78, 1.25, 33.13], [-0.53, 7.12, 31.17], [-9.94, 4.65, 31.17], [-0.52, 3.51, 29.21], [-9.78, 1.25, 29.21], [-0.53, 7.12, 27.26], [-9.94, 4.65, 27.26], [-0.51, 3.44, 25.33], [-9.79, 1.17, 25.29], [-0.53, 6.84, 23.43], [-9.9, 4.43, 23.32], [-0.71, 2.9, 21.7], [-9.77, 0.9, 21.56]], "relaxed_positions_A": [[-7.66, 3.42, 7.2], [-6.38, 2.76, 6.98], [-6.38, 1.8, 8.2], [-7.66, 0.92, 8.22], [-7.66, 7.22, 9.54], [-6.38, 2.71, 9.53], [-6.38, 1.81, 10.8], [-7.66, 0.9, 10.8], [-7.66, 3.61, 12.07], [-6.38, 2.71, 12.07], [-6.38, 1.81, 13.35], [-7.66, 0.9, 13.35], [-7.66, 0.0, 14.63], [-6.38, 2.71, 14.63], [-6.38, 1.81, 15.9], [-7.66, 0.9, 15.9], [-7.68, 7.22, 17.18], [-6.38, 2.71, 17.17], [-6.42, 1.78, 18.47], [-7.67, 0.91, 18.44], [-7.73, 7.21, 19.73], [-6.42, 2.74, 19.71], [-7.66, 7.03, 7.2], [-6.38, 6.38, 6.98], [-6.38, 5.41, 8.2], [-7.66, 4.53, 8.22], [-7.66, 3.61, 9.54], [-6.38, 6.32, 9.53], [-6.38, 5.42, 10.8], [-7.66, 4.51, 10.8], [-7.66, 7.22, 12.07], [-6.38, 6.32, 12.07], [-6.38, 5.42, 13.35], [-7.66, 4.51, 13.35], [-7.66, 3.61, 14.63], [-6.38, 6.32, 14.63], [-6.38, 5.42, 15.9], [-7.66, 4.51, 15.9], [-7.66, 3.61, 17.15], [-6.38, 6.31, 17.18], [-6.38, 5.4, 18.47], [-7.64, 4.54, 18.46], [-7.66, 3.46, 19.48], [-6.35, 6.37, 19.74], [-5.11, 3.42, 7.2], [-3.83, 2.76, 6.98], [-3.83, 1.8, 8.2], [-5.11, 0.92, 8.22], [-5.11, 7.22, 9.54], [-3.83, 2.71, 9.53], [-3.83, 1.81, 10.8], [-5.11, 0.9, 10.8], [-5.11, 3.61, 12.07], [-3.83, 2.71, 12.07], [-3.83, 1.81, 13.35], [-5.11, 0.9, 13.35], [-5.11, 0.0, 14.63], [-3.83, 2.71, 14.63], [-3.83, 1.81, 15.9], [-5.11, 0.9, 15.9], [-5.11, 7.2, 17.15], [-3.83, 2.7, 17.16], [-3.83, 1.79, 18.46], [-5.12, 0.9, 18.44], [-5.09, 7.1, 19.48], [-3.89, 2.66, 19.67], [-5.11, 7.03, 7.2], [-3.83, 6.38, 6.98], [-3.83, 5.41, 8.2], [-5.11, 4.53, 8.22], [-5.11, 3.61, 9.54], [-3.83, 6.32, 9.53], [-3.83, 5.42, 10.8], [-5.11, 4.51, 10.8], [-5.11, 7.22, 12.07], [-3.83, 6.32, 12.07], [-3.83, 5.42, 13.35], [-5.11, 4.51, 13.35], [-5.11, 3.61, 14.63], [-3.83, 6.32, 14.63], [-3.83, 5.42, 15.9], [-5.11, 4.51, 15.9], [-5.1, 3.59, 17.15], [-3.83, 6.31, 17.19], [-3.82, 5.37, 18.47], [-5.1, 4.52, 18.5], [-5.12, 3.36, 19.51], [-3.83, 6.45, 19.82], [-2.55, 3.42, 7.2], [-1.28, 2.76, 6.98], [-1.28, 1.8, 8.2], [-2.55, 0.92, 8.22], [-2.55, 7.22, 9.54], [-1.28, 2.71, 9.53], [-1.28, 1.81, 10.8], [-2.55, 0.9, 10.8], [-2.55, 3.61, 12.07], [-1.28, 2.71, 12.07], [-1.28, 1.81, 13.35], [-2.55, 0.9, 13.35], [-2.55, 0.0, 14.63], [-1.28, 2.71, 14.63], [-1.28, 1.81, 15.9], [-2.55, 0.9, 15.9], [-2.53, 7.21, 17.16], [-1.28, 2.71, 17.19], [-1.24, 1.79, 18.5], [-2.54, 0.92, 18.48], [-2.5, 7.06, 19.51], [-1.23, 2.8, 19.76], [-2.55, 7.03, 7.2], [-1.28, 6.38, 6.98], [-1.28, 5.41, 8.2], [-2.55, 4.53, 8.22], [-2.55, 3.61, 9.54], [-1.28, 6.32, 9.53], [-1.28, 5.42, 10.8], [-2.55, 4.51, 10.8], [-2.55, 7.22, 12.07], [-1.28, 6.32, 12.07], [-1.28, 5.42, 13.35], [-2.55, 4.51, 13.35], [-2.55, 3.61, 14.63], [-1.28, 6.32, 14.63], [-1.28, 5.42, 15.9], [-2.55, 4.51, 15.9], [-2.55, 3.61, 17.2], [-1.28, 6.31, 17.18], [-1.3, 5.42, 18.52], [-2.58, 4.52, 18.51], [-2.63, 3.5, 19.79], [-1.31, 6.35, 19.74], [-0.0, 3.42, 7.2], [-8.94, 2.76, 6.98], [-8.94, 1.8, 8.2], [-0.0, 0.92, 8.22], [-10.21, 7.22, 9.54], [-8.94, 2.71, 9.53], [-8.94, 1.81, 10.8], [-10.21, 0.9, 10.8], [0.0, 3.61, 12.07], [-8.94, 2.71, 12.07], [-8.94, 1.81, 13.35], [-10.21, 0.9, 13.35], [-10.21, 0.0, 14.63], [-8.94, 2.71, 14.63], [-8.94, 1.81, 15.9], [0.0, 0.9, 15.9], [-10.21, 0.0, 17.2], [-8.94, 2.71, 17.17], [-8.94, 1.78, 18.48], [-10.21, 0.91, 18.49], [-10.19, 7.1, 19.83], [-8.93, 2.82, 19.7], [-0.0, 7.03, 7.2], [-8.94, 6.38, 6.98], [-8.94, 5.41, 8.2], [-0.0, 4.53, 8.22], [-10.21, 3.61, 9.54], [-8.94, 6.32, 9.53], [-8.94, 5.42, 10.8], [-10.21, 4.51, 10.8], [0.0, 7.22, 12.07], [-8.94, 6.32, 12.07], [-8.94, 5.42, 13.35], [-10.21, 4.51, 13.35], [-10.21, 3.61, 14.63], [-8.94, 6.32, 14.63], [-8.94, 5.42, 15.9], [0.0, 4.51, 15.9], [-0.0, 3.61, 17.15], [-8.94, 6.32, 17.17], [-8.94, 5.45, 18.5], [-10.22, 4.55, 18.44], [-10.19, 3.49, 19.44], [-8.93, 6.31, 19.7], [-4.28, 1.76, 38.58], [-3.32, 6.73, 39.14], [-4.04, 5.69, 37.13], [-3.09, 3.44, 37.12], [-4.04, 2.09, 35.09], [-3.25, 6.83, 35.13], [-4.03, 5.72, 33.16], [-3.08, 3.45, 33.16], [-4.04, 2.11, 31.21], [-3.23, 6.86, 31.21], [-4.03, 5.72, 29.25], [-3.08, 3.45, 29.25], [-4.04, 2.11, 27.29], [-3.23, 6.86, 27.29], [-4.06, 5.76, 25.35], [-3.08, 3.5, 25.34], [-4.07, 2.27, 23.31], [-3.23, -0.16, 23.54], [-3.96, 5.86, 21.7], [-2.81, 3.9, 21.77], [-7.69, 4.17, 38.58], [-6.73, 1.91, 39.14], [-7.45, 0.88, 37.13], [-6.49, 5.84, 37.12], [-7.44, 4.5, 35.09], [-6.65, 2.01, 35.13], [-7.44, 0.91, 33.16], [-6.48, 5.86, 33.16], [-7.44, 4.51, 31.21], [-6.64, 2.05, 31.21], [-7.44, 0.91, 29.25], [-6.48, 5.86, 29.25], [-7.44, 4.51, 27.29], [-6.64, 2.05, 27.29], [-7.45, 0.91, 25.34], [-6.5, 5.87, 25.27], [-7.48, 4.47, 23.35], [-6.63, 2.08, 23.41], [-7.65, 0.96, 21.61], [-6.29, 5.99, 21.57], [-0.88, 6.57, 38.58], [-10.13, 4.32, 39.14], [-0.64, 3.29, 37.13], [-9.9, 1.03, 37.12], [-0.64, 6.91, 35.09], [-10.05, 4.42, 35.13], [-0.63, 3.31, 33.16], [-9.89, 1.05, 33.16], [-0.63, 6.92, 31.21], [-10.04, 4.45, 31.21], [-0.63, 3.31, 29.25], [-9.89, 1.05, 29.25], [-0.63, 6.92, 27.29], [-10.04, 4.45, 27.29], [-0.62, 3.26, 25.35], [-9.9, 0.98, 25.33], [-0.72, 6.66, 23.51], [-10.0, 4.29, 23.36], [-0.76, 2.81, 21.72], [-10.0, 0.75, 21.66]], "largest_force_eV_per_A": 0.134}, "run_times": ["structure search with the learned potential PET-MAD and D3 (236 atoms): 678 s on 16 vCPUs (Intel Xeon).", "r²SCAN+rVV10 potentials and edges of a bulk crystal in our DFT code, 2 runs (2 to 4 atoms): 5 s each on 16 vCPUs (AMD EPYC).", "HSE06 band edges of a bulk crystal in our DFT code, 2 runs (2 to 4 atoms): 6 to 7 s each on 16 vCPUs (AMD EPYC).", "r²SCAN+rVV10 relaxation of a slab in our DFT code, 6 runs (60 to 236 atoms): 21 to 853 s each on 16 vCPUs (AMD EPYC).", "r²SCAN+rVV10 single point of a slab in our DFT code, 5 runs (60 to 236 atoms): 19 to 159 s each on 16 vCPUs (AMD EPYC)."]}